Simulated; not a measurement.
{"series": "Diffusion of P along grain boundaries of Rh (fcc)", "what_changes": "the boundary", "about": "These values are gathered from the members' own records, and the series may have further members that aren't given here. A pair of members is compared in the methods that have both. The methods disagree on it if two put it in opposite orders, each by more than any stated margin, and it's otherwise too close to tell if one is within that margin. Signs are counted likewise. A percentage is null where the mean size is within the margin. Agreement between methods doesn't show that they're right.", "quantities": [{"quantity": "activation energy in the easiest direction, in eV", "methods_and_checks": ["r²SCAN forms and saddles in the DFT code, from a learned potential's search, with the other methods as single points on those structures, scaled to their own lattices. They're at 0 K, with one defect in a small periodic cell. Each activation energy counts from the lowest state in its own cell, so a boundary that binds the mover can have a higher one than the crystal and still carry more. H, B, C, N and O were made to travel only as interstitials. This sort missed its lab check, of activation energies in metals. Differences between guests in one metal were off by 0.41 eV, or 148% of their measured size. Differences between metals' self-diffusion were off by 0.50 eV, or 54% of their measured size. Most guests' measurements are of the triple product, which includes segregation, and were compared with the route's top over the guest in the perfect crystal. The median of three of our higher-energy boundaries stood for a polycrystal. Each was taken in its easiest direction, though a real polycrystal needs the harder ones too."], "members": [{"member": "Σ3 (111)[1-10] symmetric tilt boundary", "r²SCAN": 1.81, "PBEsol": 2.29, "RPBE": 1.7}, {"member": "Σ11 (113)[1-10] symmetric tilt boundary", "r²SCAN": 2.14, "PBEsol": 2.37, "RPBE": 2.01}, {"member": "Σ3 (112)[1-10] symmetric tilt boundary", "r²SCAN": 1.18, "PBEsol": 1.27, "RPBE": 1.1}, {"member": "Σ9 (221)[1-10] symmetric tilt boundary", "r²SCAN": 0.77, "PBEsol": 0.8, "RPBE": 0.69}, {"member": "Σ5 (001) twist boundary", "r²SCAN": 1.12, "PBEsol": 1.28, "RPBE": 1.04}, {"member": "Σ9 (114)[1-10] symmetric tilt boundary", "r²SCAN": 1.11, "PBEsol": 1.32, "RPBE": 1.0}, {"member": "Σ7 (321)[-111] symmetric tilt boundary", "r²SCAN": 1.74, "PBEsol": 1.95, "RPBE": 1.61}, {"member": "Σ5 (210)[001] symmetric tilt boundary", "r²SCAN": 1.35, "PBEsol": 1.52, "RPBE": 1.29}, {"member": "Σ5 (310)[001] symmetric tilt boundary", "r²SCAN": 1.36, "PBEsol": 1.53, "RPBE": 1.3}], "agreement": {"margin": 0.05, "all methods": {"on_each_member's_sign": {"agree": 9, "disagree": 0}, "on_each_pair's_order": {"agree": 32, "disagree": 0, "too_close_to_tell": 4}}, "PBEsol against r²SCAN": {"on_each_member's_sign": {"agree": 9, "disagree": 0}, "on_each_pair's_order": {"agree": 32, "disagree": 0, "too_close_to_tell": 4}, "mean_difference": 0.194, "mean_absolute_difference_as_percent_of_the_mean_size": 13.9, "mean_absolute_difference_in_changes_between_members_as_percent_of_their_mean_size": 26.2}, "RPBE against r²SCAN": {"on_each_member's_sign": {"agree": 9, "disagree": 0}, "on_each_pair's_order": {"agree": 34, "disagree": 0, "too_close_to_tell": 2}, "mean_difference": -0.0933, "mean_absolute_difference_as_percent_of_the_mean_size": 6.7, "mean_absolute_difference_in_changes_between_members_as_percent_of_their_mean_size": 6.4}}}, {"quantity": "segregation energy of the lowest state, in eV (negative where it's bound)", "methods_and_checks": ["r²SCAN forms and saddles in the DFT code, from a learned potential's search, with the other methods as single points on those structures, scaled to their own lattices. They're at 0 K, with one defect in a small periodic cell. Each activation energy counts from the lowest state in its own cell, so a boundary that binds the mover can have a higher one than the crystal and still carry more. H, B, C, N and O were made to travel only as interstitials. This sort missed its lab check, of activation energies in metals. Differences between guests in one metal were off by 0.41 eV, or 148% of their measured size. Differences between metals' self-diffusion were off by 0.50 eV, or 54% of their measured size. Most guests' measurements are of the triple product, which includes segregation, and were compared with the route's top over the guest in the perfect crystal. The median of three of our higher-energy boundaries stood for a polycrystal. Each was taken in its easiest direction, though a real polycrystal needs the harder ones too."], "members": [{"member": "Σ3 (111)[1-10] symmetric tilt boundary", "r²SCAN": -0.07, "PBEsol": -0.08, "RPBE": -0.08}, {"member": "Σ11 (113)[1-10] symmetric tilt boundary", "r²SCAN": -0.78, "PBEsol": -0.64, "RPBE": -0.85}, {"member": "Σ3 (112)[1-10] symmetric tilt boundary", "r²SCAN": -1.41, "PBEsol": -1.27, "RPBE": -1.41}, {"member": "Σ9 (221)[1-10] symmetric tilt boundary", "r²SCAN": -1.75, "PBEsol": -1.64, "RPBE": -1.68}, {"member": "Σ5 (001) twist boundary", "r²SCAN": -1.27, "PBEsol": -1.19, "RPBE": -1.29}, {"member": "Σ9 (114)[1-10] symmetric tilt boundary", "r²SCAN": -0.96, "PBEsol": -0.79, "RPBE": -0.89}, {"member": "Σ7 (321)[-111] symmetric tilt boundary", "r²SCAN": -1.68, "PBEsol": -1.65, "RPBE": -1.66}, {"member": "Σ5 (210)[001] symmetric tilt boundary", "r²SCAN": -1.89, "PBEsol": -1.89, "RPBE": -1.85}, {"member": "Σ5 (310)[001] symmetric tilt boundary", "r²SCAN": -1.8, "PBEsol": -1.75, "RPBE": -1.74}], "agreement": {"margin": 0.05, "all methods": {"on_each_member's_sign": {"agree": 9, "disagree": 0}, "on_each_pair's_order": {"agree": 33, "disagree": 0, "too_close_to_tell": 3}}, "PBEsol against r²SCAN": {"on_each_member's_sign": {"agree": 9, "disagree": 0}, "on_each_pair's_order": {"agree": 34, "disagree": 0, "too_close_to_tell": 2}, "mean_difference": 0.0789, "mean_absolute_difference_as_percent_of_the_mean_size": 6.3, "mean_absolute_difference_in_changes_between_members_as_percent_of_their_mean_size": 11.5}, "RPBE against r²SCAN": {"on_each_member's_sign": {"agree": 9, "disagree": 0}, "on_each_pair's_order": {"agree": 33, "disagree": 0, "too_close_to_tell": 3}, "mean_difference": 0.0178, "mean_absolute_difference_as_percent_of_the_mean_size": 3.1, "mean_absolute_difference_in_changes_between_members_as_percent_of_their_mean_size": 8.2}}}, {"quantity": "activation energy in the easiest direction less the perfect crystal's, in eV", "methods_and_checks": ["r²SCAN forms and saddles in the DFT code, from a learned potential's search, with the other methods as single points on those structures, scaled to their own lattices. They're at 0 K, with one defect in a small periodic cell. Each activation energy counts from the lowest state in its own cell, so a boundary that binds the mover can have a higher one than the crystal and still carry more. H, B, C, N and O were made to travel only as interstitials. This sort missed its lab check, of activation energies in metals. Differences between guests in one metal were off by 0.41 eV, or 148% of their measured size. Differences between metals' self-diffusion were off by 0.50 eV, or 54% of their measured size. Most guests' measurements are of the triple product, which includes segregation, and were compared with the route's top over the guest in the perfect crystal. The median of three of our higher-energy boundaries stood for a polycrystal. Each was taken in its easiest direction, though a real polycrystal needs the harder ones too."], "members": [{"member": "Σ3 (111)[1-10] symmetric tilt boundary", "r²SCAN": -0.26, "PBEsol": -0.22, "RPBE": -0.19}, {"member": "Σ11 (113)[1-10] symmetric tilt boundary", "r²SCAN": 0.07, "PBEsol": -0.14, "RPBE": 0.11}, {"member": "Σ3 (112)[1-10] symmetric tilt boundary", "r²SCAN": -0.89, "PBEsol": -1.24, "RPBE": -0.8}, {"member": "Σ9 (221)[1-10] symmetric tilt boundary", "r²SCAN": -1.31, "PBEsol": -1.71, "RPBE": -1.21}, {"member": "Σ5 (001) twist boundary", "r²SCAN": -0.95, "PBEsol": -1.23, "RPBE": -0.86}, {"member": "Σ9 (114)[1-10] symmetric tilt boundary", "r²SCAN": -0.97, "PBEsol": -1.19, "RPBE": -0.89}, {"member": "Σ7 (321)[-111] symmetric tilt boundary", "r²SCAN": -0.33, "PBEsol": -0.56, "RPBE": -0.28}, {"member": "Σ5 (210)[001] symmetric tilt boundary", "r²SCAN": -0.72, "PBEsol": -0.99, "RPBE": -0.61}, {"member": "Σ5 (310)[001] symmetric tilt boundary", "r²SCAN": -0.71, "PBEsol": -0.98, "RPBE": -0.59}], "agreement": {"margin": 0.05, "all methods": {"on_each_member's_sign": {"agree": 8, "disagree": 1}, "on_each_pair's_order": {"agree": 32, "disagree": 0, "too_close_to_tell": 4}}, "PBEsol against r²SCAN": {"on_each_member's_sign": {"agree": 8, "disagree": 1}, "on_each_pair's_order": {"agree": 32, "disagree": 0, "too_close_to_tell": 4}, "mean_difference": -0.243, "mean_absolute_difference_as_percent_of_the_mean_size": 36.6, "mean_absolute_difference_in_changes_between_members_as_percent_of_their_mean_size": 25.8}, "RPBE against r²SCAN": {"on_each_member's_sign": {"agree": 9, "disagree": 0}, "on_each_pair's_order": {"agree": 34, "disagree": 0, "too_close_to_tell": 2}, "mean_difference": 0.0833, "mean_absolute_difference_as_percent_of_the_mean_size": 12.1, "mean_absolute_difference_in_changes_between_members_as_percent_of_their_mean_size": 6.3}}}, {"quantity": "activation energy of that mover's dilute flux in the easiest direction less the perfect crystal's, in eV (with the segregation energy counted)", "methods_and_checks": ["r²SCAN forms and saddles in the DFT code, from a learned potential's search, with the other methods as single points on those structures, scaled to their own lattices. They're at 0 K, with one defect in a small periodic cell. Each activation energy counts from the lowest state in its own cell, so a boundary that binds the mover can have a higher one than the crystal and still carry more. H, B, C, N and O were made to travel only as interstitials. This sort missed its lab check, of activation energies in metals. Differences between guests in one metal were off by 0.41 eV, or 148% of their measured size. Differences between metals' self-diffusion were off by 0.50 eV, or 54% of their measured size. Most guests' measurements are of the triple product, which includes segregation, and were compared with the route's top over the guest in the perfect crystal. The median of three of our higher-energy boundaries stood for a polycrystal. Each was taken in its easiest direction, though a real polycrystal needs the harder ones too."], "members": [{"member": "Σ3 (111)[1-10] symmetric tilt boundary", "r²SCAN": -0.33, "PBEsol": -0.3, "RPBE": -0.27}, {"member": "Σ11 (113)[1-10] symmetric tilt boundary", "r²SCAN": -0.72, "PBEsol": -0.78, "RPBE": -0.74}, {"member": "Σ3 (112)[1-10] symmetric tilt boundary", "r²SCAN": -2.29, "PBEsol": -2.51, "RPBE": -2.2}, {"member": "Σ9 (221)[1-10] symmetric tilt boundary", "r²SCAN": -3.06, "PBEsol": -3.35, "RPBE": -2.89}, {"member": "Σ5 (001) twist boundary", "r²SCAN": -2.22, "PBEsol": -2.42, "RPBE": -2.15}, {"member": "Σ9 (114)[1-10] symmetric tilt boundary", "r²SCAN": -1.93, "PBEsol": -1.99, "RPBE": -1.79}, {"member": "Σ7 (321)[-111] symmetric tilt boundary", "r²SCAN": -2.02, "PBEsol": -2.21, "RPBE": -1.94}, {"member": "Σ5 (210)[001] symmetric tilt boundary", "r²SCAN": -2.61, "PBEsol": -2.87, "RPBE": -2.45}, {"member": "Σ5 (310)[001] symmetric tilt boundary", "r²SCAN": -2.5, "PBEsol": -2.74, "RPBE": -2.33}], "agreement": {"margin": 0.05, "all methods": {"on_each_member's_sign": {"agree": 9, "disagree": 0}, "on_each_pair's_order": {"agree": 35, "disagree": 0, "too_close_to_tell": 1}}, "PBEsol against r²SCAN": {"on_each_member's_sign": {"agree": 9, "disagree": 0}, "on_each_pair's_order": {"agree": 36, "disagree": 0}, "mean_difference": -0.166, "mean_absolute_difference_as_percent_of_the_mean_size": 8.8, "mean_absolute_difference_in_changes_between_members_as_percent_of_their_mean_size": 12.6}, "RPBE against r²SCAN": {"on_each_member's_sign": {"agree": 9, "disagree": 0}, "on_each_pair's_order": {"agree": 35, "disagree": 0, "too_close_to_tell": 1}, "mean_difference": 0.102, "mean_absolute_difference_as_percent_of_the_mean_size": 5.4, "mean_absolute_difference_in_changes_between_members_as_percent_of_their_mean_size": 7.4}}}]}